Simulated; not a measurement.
{"material": "amorphous Si₆₉Sr₃₁ oxynitride with 35% N", "family": "silicate, aluminate and oxynitride glasses", "design": {"Al": 0, "Mg": 0, "Sr": 31, "La": 0, "Y": 0, "Sc": 0, "Ta": 0, "Ti": 0, "nitrogen": 35}, "nominal_atomic_percent": {"Si": 28.3, "Sr": 12.71, "O": 38.34, "N": 20.65}, "method": "One small cell of this glass, which a learned potential quenched from the melt. r²SCAN in the DFT code relaxed the atoms without spin, in a cell whose volume the potential had set, and HSE06 was run on the result. A gap lies between a cell's highest filled and lowest empty levels at Γ, so tail and defect states count. The formation energy is from the elements' crystals and O₂ and N₂ molecules, with no correction. The quench is many orders of magnitude faster than any real melt's, and the glass has no hydrogen or pores, so a deposited film may be denser or lighter. This composition may crystallise, unmix or lose nitrogen when it is really melted.", "check_against_measurements": "None of these values has been checked against measurements.", "atoms_in_the_cell": {"N": 16, "O": 30, "Si": 22, "Sr": 10}, "shows_crystalline_order": false, "formation_energy_ev_per_atom": -2.334, "r2scan_gap_ev": 3.337, "hse06_gap_ev": 4.232, "relaxation": {"converged": true, "steps": 8, "energy_change_ev": -0.168, "largest_force_left_ev_per_angstrom": 0.028}, "structure_from_the_learned_potential": {"cubic_cell_side_angstrom": 10.323, "positions_angstrom": {"N": [[1.008, 1.764, 7.262], [10.178, 10.045, 8.804], [8.245, 0.441, 0.345], [8.601, 0.939, 6.394], [6.971, 1.127, 3.855], [0.429, 3.749, 9.414], [1.921, 8.138, 8.504], [5.637, 9.849, 0.209], [0.694, 1.418, 0.586], [3.283, 5.523, 10.211], [5.802, 6.502, 1.229], [3.012, 0.061, 1.331], [6.61, 6.542, 3.645], [7.771, 8.54, 1.86], [5.237, 9.045, 2.871], [0.147, 9.497, 1.48]], "O": [[7.15, 3.344, 6.088], [4.308, 5.082, 3.404], [9.58, 7.491, 7.894], [2.765, 3.682, 8.015], [9.716, 7.631, 3.388], [2.006, 4.417, 4.713], [1.189, 1.142, 3.247], [8.408, 5.42, 8.747], [0.345, 9.5, 6.511], [9.805, 4.322, 3.813], [1.265, 6.067, 2.901], [6.554, 3.973, 2.51], [3.781, 7.98, 0.806], [2.901, 6.174, 6.707], [4.617, 7.237, 8.754], [0.634, 6.561, 5.419], [4.456, 0.679, 4.669], [2.82, 2.858, 0.043], [5.124, 3.739, 9.212], [8.508, 3.671, 0.535], [7.58, 8.166, 9.465], [1.165, 3.736, 1.919], [6.741, 9.404, 5.221], [9.586, 6.804, 0.233], [6.315, 1.367, 7.843], [8.454, 2.865, 8.315], [0.595, 4.538, 6.915], [3.929, 8.594, 6.697], [2.024, 8.358, 3.981], [9.155, 10.016, 3.909]], "Si": [[7.268, 9.384, 0.389], [7.511, 2.166, 7.134], [9.026, 3.971, 9.378], [3.281, 7.52, 7.732], [1.639, 5.388, 6.01], [4.485, 6.665, 0.057], [1.021, 4.491, 3.362], [9.254, 9.004, 2.6], [0.874, 7.286, 3.961], [1.468, 0.407, 1.861], [7.965, 0.239, 4.918], [4.395, 9.45, 1.323], [0.437, 8.642, 7.947], [1.178, 3.307, 7.889], [3.599, 4.067, 9.436], [6.372, 7.735, 2.461], [10.102, 0.622, 7.261], [8.744, 6.99, 9.227], [5.734, 10.269, 4.047], [5.711, 5.363, 2.656], [9.866, 0.201, 0.106], [1.236, 3.02, 0.437]], "Sr": [[1.534, 7.185, 0.636], [4.166, 7.252, 4.605], [2.185, 0.217, 5.157], [6.044, 9.325, 7.738], [8.582, 5.293, 5.909], [8.974, 2.201, 2.6], [6.393, 2.194, 0.005], [5.309, 3.019, 4.548], [2.691, 0.548, 9.178], [8.552, 5.627, 2.032]]}}, "structure_relaxed_by_dft": {"cubic_cell_side_angstrom": 10.323, "positions_angstrom": {"N": [[1.012, 1.791, 7.315], [10.219, 10.05, 8.822], [8.232, 0.457, 0.318], [8.626, 0.944, 6.385], [6.975, 1.101, 3.845], [0.411, 3.791, 9.419], [1.93, 8.119, 8.489], [5.618, 9.846, 0.247], [0.671, 1.433, 0.61], [3.301, 5.509, 10.249], [5.78, 6.495, 1.277], [3.005, 0.075, 1.406], [6.657, 6.513, 3.66], [7.766, 8.547, 1.853], [5.234, 9.002, 2.898], [0.135, 9.516, 1.5]], "O": [[7.206, 3.357, 6.054], [4.365, 5.052, 3.46], [9.565, 7.525, 7.871], [2.752, 3.766, 7.999], [9.715, 7.604, 3.377], [1.98, 4.4, 4.715], [1.129, 1.165, 3.27], [8.385, 5.436, 8.707], [0.396, 9.536, 6.527], [9.792, 4.316, 3.773], [1.305, 6.072, 2.91], [6.586, 3.971, 2.507], [3.753, 7.978, 0.826], [2.899, 6.177, 6.671], [4.607, 7.244, 8.775], [0.627, 6.546, 5.394], [4.463, 0.631, 4.683], [2.782, 2.862, 10.318], [5.097, 3.683, 9.217], [8.487, 3.696, 0.513], [7.584, 8.178, 9.457], [1.162, 3.755, 1.91], [6.752, 9.397, 5.242], [9.587, 6.798, 0.195], [6.32, 1.37, 7.775], [8.461, 2.861, 8.31], [0.571, 4.557, 6.907], [3.962, 8.566, 6.685], [2.006, 8.371, 3.987], [9.16, 9.973, 3.938]], "Si": [[7.26, 9.404, 0.391], [7.525, 2.182, 7.114], [9.006, 3.991, 9.358], [3.301, 7.516, 7.73], [1.631, 5.386, 6.004], [4.477, 6.674, 0.086], [1.017, 4.504, 3.35], [9.242, 8.989, 2.608], [0.877, 7.289, 3.95], [1.443, 0.424, 1.892], [7.97, 0.227, 4.923], [4.373, 9.432, 1.364], [0.453, 8.652, 7.949], [1.175, 3.352, 7.902], [3.6, 4.082, 9.438], [6.392, 7.711, 2.483], [10.119, 0.633, 7.272], [8.742, 6.999, 9.204], [5.746, 10.234, 4.064], [5.738, 5.342, 2.688], [9.859, 0.2, 0.122], [1.217, 3.031, 0.433]], "Sr": [[1.53, 7.136, 0.597], [4.168, 7.227, 4.582], [2.197, 0.22, 5.132], [6.074, 9.324, 7.724], [8.539, 5.319, 5.791], [8.94, 2.184, 2.599], [6.4, 2.216, 0.035], [5.326, 2.97, 4.534], [2.71, 0.535, 9.223], [8.545, 5.633, 1.99]]}}, "run_times": ["a learned potential's quench at 7 K/ps in LAMMPS, 4 melts to a run, 4 runs (397 to 400 atoms): 4,275 to 4,662 s each on 4 vCPUs (AMD EPYC).", "a learned potential's quench of 6 small cells in LAMMPS (78 atoms): 188 s on 4 vCPUs (AMD EPYC).", "r²SCAN relaxation, 6 runs (78 atoms): 23 to 56 s each on 16 vCPUs (AMD EPYC).", "r²SCAN single point, 6 runs (78 atoms): 6 to 10 s each on 16 vCPUs (AMD EPYC).", "HSE06 single point, 6 runs (78 atoms): 14 to 22 s each on 16 vCPUs (AMD EPYC)."]}